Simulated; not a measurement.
{"series": "Adsorption of the hydrogen halides on amorphous Al₂O₃ with 7.2 OH per nm², beyond DFT", "what_changes": "the halogen", "about": "These values are gathered from the members' own records, and the series may have further members that aren't given here. A pair of members is compared in the methods that have both. The methods disagree on it if two put it in opposite orders, each by more than any stated margin, and it's otherwise too close to tell if one is within that margin. Signs are counted likewise. A percentage is null where the mean size is within the margin. Agreement between methods doesn't show that they're right.", "quantities": [{"quantity": "adsorption energy, in eV", "methods_and_checks": ["Plane-wave PAW DFT, with one adsorbate in a periodic slab's cell. A learned potential proposed the poses, r²SCAN+rVV10 relaxed the best, and the other functionals took its lowest structure, which they relaxed again on metals and left as it was elsewhere, so another form may be lower in them. Each value is for the lowest structure found in which the adsorbate stays whole, counted from the clean slab and the free adsorbate, and is negative for binding. A member that reacted in every start, or in effect in its lowest structure, is missing. Reactions weren't searched for and no barrier was calculated, so a member with no remark on a lower product may be only metastable too. Members can also differ in their cell, as each one's coverage shows, and unlike surfaces in their slab's thickness and in how fully they're ended. The methods beyond DFT are single points on r²SCAN+rVV10's structures. The RPA takes the whole slab and PBEsol's orbitals, and rSE adds renormalised single excitations. A CCSD(T)-corrected value is RPA+rSE's on the slab, or failing that r²SCAN+rVV10's, plus CCSD(T)'s difference from it on a capped cluster."], "members": [{"member": "HF", "note": "0.9 per nm²; hydrogen-bonded; counted from a metastable form of the clean slab; the search also met a lower product of a reaction, at -1.10 eV in r²SCAN+rVV10; in r²SCAN+rVV10 its class is unchecked against measurements; in RPA+rSE its class is unchecked against measurements", "RPA+rSE": -0.86, "RPA": -0.7, "r²SCAN+rVV10": -0.94, "rev-vdW-DF2": -0.89, "RPBE-D3": -0.82, "HSE06-D3": -0.86, "ωB97M-V": -0.8}, {"member": "HCl", "note": "0.9 per nm²; hydrogen-bonded; counted from a metastable form of the clean slab; the search also met a lower product of a reaction, at -1.43 eV in r²SCAN+rVV10; in r²SCAN+rVV10 its class is unchecked against measurements; in RPA+rSE its class is unchecked against measurements", "RPA+rSE": -0.45, "RPA": -0.33, "r²SCAN+rVV10": -0.53, "rev-vdW-DF2": -0.48, "RPBE-D3": -0.5, "HSE06-D3": -0.53, "ωB97M-V": -0.47}, {"member": "HBr", "note": "0.9 per nm²; hydrogen-bonded; counted from a metastable form of the clean slab; the search also met a lower product of a reaction, at -1.45 eV in r²SCAN+rVV10; in r²SCAN+rVV10 its class is unchecked against measurements; in RPA+rSE its class is unchecked against measurements", "RPA+rSE": -0.43, "RPA": -0.29, "r²SCAN+rVV10": -0.52, "rev-vdW-DF2": -0.47, "RPBE-D3": -0.5, "HSE06-D3": -0.54, "ωB97M-V": -0.44}], "agreement": {"margin": 0.05, "all methods": {"on_each_member's_sign": {"agree": 3, "disagree": 0}, "on_each_pair's_order": {"agree": 2, "disagree": 0, "too_close_to_tell": 1}}, "RPA against RPA+rSE": {"on_each_member's_sign": {"agree": 3, "disagree": 0}, "on_each_pair's_order": {"agree": 2, "disagree": 0, "too_close_to_tell": 1}, "mean_difference": 0.14, "mean_absolute_difference_as_percent_of_the_mean_size": 24.1, "mean_absolute_difference_in_changes_between_members_as_percent_of_their_mean_size": 9.3}, "r²SCAN+rVV10 against RPA+rSE": {"on_each_member's_sign": {"agree": 3, "disagree": 0}, "on_each_pair's_order": {"agree": 2, "disagree": 0, "too_close_to_tell": 1}, "mean_difference": -0.0833, "mean_absolute_difference_as_percent_of_the_mean_size": 14.4, "mean_absolute_difference_in_changes_between_members_as_percent_of_their_mean_size": 2.3}, "rev-vdW-DF2 against RPA+rSE": {"on_each_member's_sign": {"agree": 3, "disagree": 0}, "on_each_pair's_order": {"agree": 2, "disagree": 0, "too_close_to_tell": 1}, "mean_difference": -0.0333, "mean_absolute_difference_as_percent_of_the_mean_size": 5.7, "mean_absolute_difference_in_changes_between_members_as_percent_of_their_mean_size": 2.3}, "RPBE-D3 against RPA+rSE": {"on_each_member's_sign": {"agree": 3, "disagree": 0}, "on_each_pair's_order": {"agree": 2, "disagree": 0, "too_close_to_tell": 1}, "mean_difference": -0.0267, "mean_absolute_difference_as_percent_of_the_mean_size": 9.2, "mean_absolute_difference_in_changes_between_members_as_percent_of_their_mean_size": 25.6}, "HSE06-D3 against RPA+rSE": {"on_each_member's_sign": {"agree": 3, "disagree": 0}, "on_each_pair's_order": {"agree": 2, "disagree": 0, "too_close_to_tell": 1}, "mean_difference": -0.0633, "mean_absolute_difference_as_percent_of_the_mean_size": 10.9, "mean_absolute_difference_in_changes_between_members_as_percent_of_their_mean_size": 25.6}, "ωB97M-V against RPA+rSE": {"on_each_member's_sign": {"agree": 3, "disagree": 0}, "on_each_pair's_order": {"agree": 2, "disagree": 0, "too_close_to_tell": 1}, "mean_difference": 0.01, "mean_absolute_difference_as_percent_of_the_mean_size": 5.2, "mean_absolute_difference_in_changes_between_members_as_percent_of_their_mean_size": 18.6}}}]}